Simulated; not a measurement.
{"material": "Pnnm PtO₂(100) on P-3m1 SrMg₂Bi₂(10-11)", "family": "junctions of semiconductors and insulators", "design": {"substrate": "SrMg2Bi2", "film": "PtO2", "fit": 1}, "method": "One abrupt interface between two stoichiometric slabs in vacuum, at 0 K, with the film strained to the substrate. Indices are on the axes of each space group's standard setting. Each crystal was relaxed beforehand in r²SCAN+rVV10 in VASP. The learned potential PET-MAD ranked its faces and endings, and with D3 chose the arrangement, and but for magnetic metals and some other magnets set the film's thinning and inner displacements and each slab's far face, which DFT holds as they are. r²SCAN+rVV10 in our DFT code (PAW, 480 eV, dipole correction) relaxed up to 6 Å on each side of the interface, and the same atoms of each slab alone, for up to three pairs of endings. The values are those of the pair with the highest work of separation less the cost of its two cuts, which is the potential's less what the bare slabs gain in DFT. Band edges are those of the unstrained bulk crystals in HSE06, plus any spin–orbit shift, lined up by the atoms' potentials in each slab's middle, and followed to the interface along any field there. The spin–orbit shifts of SrMg₂Bi₂ and PtO₂ are HSE06's own, on that build. They're how far the whole zone's edges move, against the mean potential, when the coupling is turned on.", "check_against_measurements": {"summary": "The valence offsets were compared with published measurements on 103 pairs, whatever face was measured, and the conduction offsets on 40, many of them derived from measured gaps. They were 0.91 and 0.93 eV off (root mean square). Half of the valence offsets were within 0.38 eV, but 19 missed by over 1 eV, and the worst by 3.9 eV. Sorted afterwards, those with a face that is said to be made neutral by a partly filled plane, or with a warning of a field, did no better than predicting no change, and those with a gap of over 6 eV were about 1.2 eV off. The work and the dipole are unchecked. About a fifth of the library was added after this comparison: most of its magnets, ordered alloys and semimetals, every crystal of over 24 atoms, and those with Pr, Nd or a noble gas.", "properties": {"valence offset": {"bar": "missed, with a mean error in a change of 0.92 eV, against a bar of 0.35 and 1.76 for predicting no change", "least_change_taken_as_resolved": "0.95 eV"}, "conduction offset": {"bar": "missed, with a mean error in a change of 0.70 eV, against a bar of 0.35 and 1.42 for predicting no change", "least_change_taken_as_resolved": "0.95 eV"}}}, "warnings": ["Nothing tests how far the two crystals would react in time, or whether this interface could be grown. Other faces, endings or oxygen contents can give very different values."], "caution": "Some of these results are doubtful; see the notes after them.", "substrate": {"formula": "SrMg2Bi2", "space_group": "P-3m1", "lattice_lengths_A": [4.796, 4.796, 7.939], "face": "(10-11)", "cells_in_the_ending": 1, "outer_planes_before_relaxing": "Mg, SrBi at 0.9 Å, Bi at 1.4 Å, Mg at 2.1 Å", "on_the_relaxed_bare_face": "each element's outermost atom lies at a depth of 0.0 Å for Mg, 0.3 Å for Bi and 0.8 Å for Sr", "hse06_gap_eV": 0.48, "r2scan_rvv10_gap_without_spin_orbit_coupling_eV": 1.14, "spin_orbit_coupling_included": true, "bare_ionisation_energy_eV": 3.32, "bare_electron_affinity_eV": 2.84}, "film": {"formula": "PtO2", "space_group": "Pnnm", "lattice_lengths_A": [4.501, 4.525, 3.154], "face": "(100)", "cells_in_the_ending": 1, "outer_planes_before_relaxing": "O, Pt at 0.6 Å, O at 1.3 Å, O at 2.3 Å", "on_the_relaxed_bare_face": "each element's outermost atom lies at a depth of 0.0 Å for O and 0.9 Å for Pt", "note": "The lattice lengths are the unstrained crystal's, and the bare levels the strained film's.", "hse06_gap_eV": 2.06, "r2scan_rvv10_gap_without_spin_orbit_coupling_eV": 0.87, "spin_orbit_coupling_included": true, "bare_ionisation_energy_eV": 8.07, "bare_electron_affinity_eV": 6.02}, "fit": "6 cells of PtO₂(100) on 2 of SrMg₂Bi₂(10-11), with [001] along [2-1-1-3], in 85.9 Å² and 240 atoms; the film is strained by +4.3% and −3.8% in the plane and −0.4% along its normal", "values": {"valence_offset_eV": -1.06, "conduction_offset_eV": 0.52, "work_of_separation_J_per_m2": 3.47, "shortest_distance_across_A": 1.95, "interface_dipole_eV": 3.7, "alignment": "straddling (type I), with the lower conduction edge in SrMg₂Bi₂ and the higher valence edge in SrMg₂Bi₂"}, "standard_errors": {}, "definitions": {"valence_offset_eV": "The film's valence edge less the substrate's.", "conduction_offset_eV": "The film's conduction edge less the substrate's.", "work_of_separation_J_per_m2": "The energy to part the interface into two relaxed slabs, with the film still strained.", "shortest_distance_across_A": "The shortest distance between an atom of the substrate and one of the film.", "interface_dipole_eV": "How far joining raises the film's levels against the substrate's, from where a common vacuum level puts them."}, "search": ["the learned potential PET-MAD, with D3's dispersion, relaxed 32 placings, and has a work of separation of 3.46 J/m² for this one", "SrMg₂Bi₂ ends, before relaxing and in one cell of its face, in Mg, SrBi at 0.9 Å, Bi at 1.4 Å, Mg at 2.1 Å", "PtO₂ ends, before relaxing and in one cell of its face, in O, Pt at 0.6 Å, O at 1.3 Å, O at 2.3 Å"], "other_endings": [], "bonding": "shortest distance across 1.95 Å (O–Mg, the film's atom first); contacts within 1.17 times their covalent radii and 0.7 Å of both atoms' shortest: O–Mg 16.3 per nm² at 1.95–2.19 Å, O–Sr 7.0 per nm² at 2.29–2.79 Å, Pt–Mg 7.0 per nm² at 2.35–2.49 Å, O–Bi 2.3 per nm² at 2.37–2.43 Å, Pt–Sr 3.5 per nm² at 2.92–2.99 Å", "structure": {"cell_A": [[2.398, 8.96, 0.0], [-9.592, 0.0, 0.0], [0.0, 0.0, 56.0]], "symbols": "Mg Bi Sr Bi Mg Mg Bi Sr Bi Mg Mg Bi Sr Bi Mg Mg Bi Sr Bi Mg Mg Bi Sr Bi Mg Mg Bi Sr Bi Mg Mg Bi Sr Bi Mg Mg Bi Sr Bi Mg Mg Bi Sr Bi Mg Mg Bi Sr Bi Mg Mg Bi Sr Bi Mg Mg Bi Sr Bi Mg O Pt O O Pt O O Pt O O Pt O O Pt O O Pt O O Pt O O Pt O O Pt O O Pt O O Pt O O Pt O O Pt O O Pt O O Pt O O Pt O O Pt O O Pt O O Pt O O Pt O O Pt O O Pt O O Pt O O Pt O O Pt O O Pt O O Pt O O Pt O O Pt O O Pt O O Pt O O Pt O O Pt O O Pt O O Pt O O Pt O O Pt O O Pt O O Pt O O Pt O O Pt O O Pt O O Pt O O Pt O O Pt O O Pt O O Pt O O Pt O O Pt O O Pt O O Pt O O Pt O O Pt O O Pt O O Pt O O Pt O O Pt O O Pt O O Pt O O Pt O", "substrate_atoms": 60, "positions_from_the_learned_potential_A": [[-2.4, 4.41, 6.54], [-4.8, 5.91, 6.83], [-2.4, 8.33, 7.27], [-2.4, 1.74, 7.43], [-4.8, 3.17, 8.31], [-4.79, 6.27, 9.77], [-2.4, 7.78, 10.61], [-2.4, 1.26, 10.91], [-4.8, 3.68, 11.2], [-2.4, 5.18, 11.98], [-2.4, 8.22, 13.51], [-2.4, 0.76, 14.29], [-4.8, 3.18, 14.59], [-2.4, 5.61, 14.88], [-4.8, 7.1, 15.66], [-2.4, 1.19, 17.19], [-4.8, 2.68, 17.97], [-2.4, 5.11, 18.27], [-4.8, 7.54, 18.56], [-4.8, 0.07, 19.34], [-4.8, 3.12, 20.87], [-2.4, 4.61, 21.65], [-4.81, 7.0, 22.05], [-4.81, 0.55, 22.35], [-2.33, 2.06, 23.16], [-0.56, 4.27, 25.22], [-3.43, 4.91, 24.63], [-1.35, 7.96, 26.17], [-0.34, 1.31, 25.18], [-2.12, 3.58, 28.06], [-7.2, 4.41, 6.54], [-0.01, 5.91, 6.83], [-7.2, 8.33, 7.27], [-7.2, 1.74, 7.43], [-0.0, 3.17, 8.31], [0.0, 6.27, 9.77], [-7.19, 7.78, 10.61], [-7.19, 1.26, 10.91], [-0.0, 3.68, 11.2], [-7.19, 5.18, 11.98], [-7.19, 8.22, 13.51], [-7.19, 0.76, 14.29], [0.0, 3.18, 14.59], [-7.19, 5.61, 14.88], [0.0, 7.1, 15.66], [-7.19, 1.19, 17.19], [0.0, 2.68, 17.97], [-7.19, 5.11, 18.27], [-0.0, 7.54, 18.56], [0.0, 0.07, 19.34], [-0.0, 3.12, 20.87], [-7.19, 4.61, 21.65], [-0.03, 7.11, 21.86], [0.1, 0.52, 22.15], [-7.34, 2.2, 23.39], [-7.3, 4.0, 26.73], [-7.85, 5.87, 24.38], [-6.15, 7.52, 26.72], [-4.91, 2.21, 25.07], [-7.24, 1.28, 28.28], [-2.52, 6.89, 49.46], [-1.29, 8.16, 48.61], [-0.57, 6.36, 48.03], [-2.38, 8.64, 47.02], [-3.88, 7.46, 46.4], [-0.18, 7.78, 45.77], [-2.76, 7.03, 44.78], [-1.28, 8.22, 44.15], [-0.59, 6.41, 43.54], [-2.38, 8.65, 42.52], [-3.88, 7.47, 41.91], [-0.17, 7.78, 41.3], [-2.77, 7.04, 40.28], [-1.28, 8.22, 39.67], [-0.59, 6.41, 39.06], [-2.38, 8.65, 38.04], [-3.88, 7.47, 37.43], [-0.17, 7.78, 36.82], [-2.77, 7.04, 35.8], [-1.28, 8.22, 35.19], [-0.59, 6.41, 34.58], [-2.38, 8.65, 33.56], [-3.86, 7.46, 32.93], [-0.19, 7.78, 32.36], [-2.78, 6.99, 31.28], [-1.21, 8.13, 30.69], [-0.65, 6.38, 29.98], [-1.92, 8.31, 28.78], [-3.38, 7.06, 28.07], [0.73, 7.52, 26.97], [-7.71, 5.4, 49.46], [-6.49, 6.66, 48.61], [-5.77, 4.87, 48.03], [-7.58, 7.15, 47.02], [0.51, 5.97, 46.4], [-5.37, 6.28, 45.77], [-7.96, 5.54, 44.78], [-6.47, 6.73, 44.15], [-5.78, 4.92, 43.54], [-7.58, 7.16, 42.52], [0.52, 5.98, 41.91], [-5.37, 6.29, 41.3], [-7.97, 5.54, 40.28], [-6.47, 6.73, 39.67], [-5.78, 4.92, 39.06], [-7.58, 7.16, 38.04], [0.52, 5.98, 37.43], [-5.37, 6.29, 36.82], [-7.97, 5.54, 35.8], [-6.47, 6.73, 35.19], [-5.78, 4.92, 34.58], [-7.58, 7.16, 33.56], [0.53, 5.98, 32.95], [-5.35, 6.29, 32.29], [-7.97, 5.56, 31.3], [-6.46, 6.74, 30.69], [-5.83, 4.97, 30.01], [-7.34, 7.11, 28.89], [0.96, 5.85, 28.04], [-4.66, 5.81, 27.08], [-4.12, 0.92, 49.46], [-2.89, 2.18, 48.61], [-2.17, 0.39, 48.03], [-3.98, 2.67, 47.02], [-5.48, 1.49, 46.4], [-1.78, 1.8, 45.77], [-4.36, 1.06, 44.78], [-2.88, 2.25, 44.15], [-2.19, 0.44, 43.54], [-3.98, 2.68, 42.52], [-5.48, 1.5, 41.91], [-1.77, 1.81, 41.3], [-4.37, 1.06, 40.28], [-2.88, 2.25, 39.67], [-2.19, 0.44, 39.06], [-3.98, 2.68, 38.04], [-5.48, 1.5, 37.43], [-1.77, 1.81, 36.82], [-4.37, 1.06, 35.8], [-2.88, 2.25, 35.19], [-2.19, 0.44, 34.58], [-3.98, 2.68, 33.56], [-5.46, 1.49, 32.95], [-1.79, 1.82, 32.39], [-4.35, 0.99, 31.33], [-2.84, 2.17, 30.76], [-2.2, 0.42, 30.08], [-3.72, 2.47, 28.97], [-4.85, 1.11, 28.05], [-1.3, 1.74, 27.35], [-6.91, 8.39, 49.46], [-8.08, 0.69, 48.61], [-4.97, 7.86, 48.03], [-9.18, 1.17, 47.02], [1.31, 8.95, 46.4], [-6.97, 0.31, 45.77], [-7.16, 8.53, 44.78], [-8.07, 0.75, 44.15], [-4.98, 7.91, 43.54], [-9.18, 1.19, 42.52], [-1.08, 0.0, 41.91], [-6.97, 0.32, 41.3], [-7.17, 8.53, 40.28], [-8.07, 0.75, 39.67], [-4.98, 7.91, 39.06], [-9.18, 1.19, 38.04], [-1.08, 0.0, 37.43], [-6.97, 0.32, 36.82], [-7.17, 8.53, 35.8], [-8.07, 0.75, 35.19], [-4.98, 7.91, 34.58], [-9.18, 1.19, 33.56], [-1.09, 0.01, 32.96], [-6.97, 0.31, 32.4], [-7.16, 8.54, 31.39], [-8.06, 0.76, 30.84], [-5.1, 8.01, 29.95], [-9.01, 1.07, 29.09], [1.52, 8.88, 28.26], [-3.88, 8.85, 27.16], [-3.32, 3.91, 49.46], [-2.09, 5.17, 48.61], [-1.37, 3.38, 48.03], [-3.18, 5.65, 47.02], [-4.68, 4.47, 46.4], [-0.98, 4.79, 45.77], [-3.56, 4.05, 44.78], [-2.08, 5.23, 44.15], [-1.39, 3.43, 43.54], [-3.18, 5.67, 42.52], [-4.68, 4.48, 41.91], [-0.97, 4.8, 41.3], [-3.57, 4.05, 40.28], [-2.08, 5.23, 39.67], [-1.39, 3.43, 39.06], [-3.18, 5.67, 38.04], [-4.68, 4.48, 37.43], [-0.97, 4.8, 36.82], [-3.57, 4.05, 35.8], [-2.08, 5.23, 35.19], [-1.39, 3.43, 34.58], [-3.18, 5.67, 33.56], [-4.68, 4.49, 32.94], [-0.97, 4.81, 32.34], [-3.57, 4.01, 31.32], [-2.05, 5.17, 30.7], [-1.46, 3.4, 29.97], [-2.93, 5.31, 28.87], [-4.51, 4.2, 28.23], [-0.39, 4.52, 27.16], [-8.51, 2.41, 49.46], [-7.28, 3.68, 48.61], [-6.57, 1.88, 48.03], [-8.38, 4.16, 47.02], [-0.29, 2.98, 46.4], [-6.17, 3.3, 45.77], [-8.76, 2.55, 44.78], [-7.27, 3.74, 44.15], [-6.58, 1.93, 43.54], [-8.38, 4.17, 42.52], [-0.28, 2.99, 41.91], [-6.17, 3.3, 41.3], [-8.76, 2.56, 40.28], [-7.27, 3.74, 39.67], [-6.58, 1.93, 39.06], [-8.38, 4.17, 38.04], [-0.28, 2.99, 37.43], [-6.17, 3.3, 36.82], [-8.76, 2.56, 35.8], [-7.27, 3.74, 35.19], [-6.58, 1.93, 34.58], [-8.38, 4.17, 33.56], [-0.28, 3.0, 32.96], [-6.17, 3.3, 32.37], [-8.78, 2.59, 31.35], [-7.22, 3.76, 30.72], [-6.67, 1.96, 30.02], [-8.06, 4.1, 28.93], [0.25, 2.82, 28.13], [-5.87, 2.84, 27.43]], "relaxed_positions_A": [[-2.4, 4.41, 6.54], [-4.8, 5.91, 6.83], [-2.4, 8.33, 7.27], [-2.4, 1.74, 7.43], [-4.8, 3.17, 8.31], [-4.79, 6.27, 9.77], [-2.4, 7.78, 10.61], [-2.4, 1.26, 10.91], [-4.8, 3.68, 11.2], [-2.4, 5.18, 11.98], [-2.4, 8.22, 13.51], [-2.4, 0.76, 14.29], [-4.8, 3.18, 14.59], [-2.4, 5.61, 14.88], [-4.8, 7.1, 15.66], [-2.4, 1.19, 17.19], [-4.8, 2.68, 17.97], [-2.4, 5.11, 18.27], [-4.8, 7.54, 18.56], [-4.8, 0.07, 19.34], [-4.8, 3.12, 20.87], [-2.4, 4.61, 21.65], [-4.81, 7.01, 22.0], [-4.78, 0.5, 22.37], [-2.32, 1.9, 22.93], [-0.62, 4.19, 25.24], [-3.41, 5.07, 24.59], [-1.53, 8.05, 26.01], [-0.53, 1.21, 25.1], [-2.03, 3.45, 28.07], [-7.2, 4.41, 6.54], [-0.01, 5.91, 6.83], [-7.2, 8.33, 7.27], [-7.2, 1.74, 7.43], [-0.0, 3.17, 8.31], [0.0, 6.27, 9.77], [-7.19, 7.78, 10.61], [-7.19, 1.26, 10.91], [0.0, 3.68, 11.2], [-7.19, 5.18, 11.98], [-7.19, 8.22, 13.51], [-7.19, 0.76, 14.29], [0.0, 3.18, 14.59], [-7.19, 5.61, 14.88], [0.0, 7.1, 15.66], [-7.19, 1.19, 17.19], [0.0, 2.68, 17.97], [-7.19, 5.11, 18.27], [0.0, 7.54, 18.56], [0.0, 0.07, 19.34], [0.0, 3.12, 20.87], [-7.19, 4.61, 21.65], [0.11, 7.13, 21.94], [0.25, 0.54, 22.09], [-7.64, 2.55, 23.8], [-6.61, 4.8, 27.93], [-7.82, 5.62, 24.59], [-5.95, 7.7, 26.55], [-4.96, 2.4, 25.08], [-7.18, 1.53, 28.07], [-2.5, 6.81, 49.38], [-1.27, 8.07, 48.54], [-0.55, 6.28, 47.96], [-2.36, 8.56, 46.95], [-3.86, 7.38, 46.33], [-0.16, 7.69, 45.7], [-2.74, 6.95, 44.71], [-1.26, 8.14, 44.08], [-0.57, 6.33, 43.47], [-2.36, 8.57, 42.45], [-3.86, 7.39, 41.84], [-0.15, 7.7, 41.23], [-2.75, 6.95, 40.21], [-1.26, 8.14, 39.6], [-0.57, 6.33, 38.99], [-2.36, 8.57, 37.97], [-3.86, 7.39, 37.36], [-0.15, 7.7, 36.75], [-2.75, 6.95, 35.73], [-1.26, 8.14, 35.12], [-0.57, 6.33, 34.51], [-2.36, 8.57, 33.49], [-3.85, 7.38, 32.87], [-0.16, 7.7, 32.32], [-2.74, 6.93, 31.23], [-1.18, 8.06, 30.64], [-0.57, 6.29, 30.0], [-1.93, 8.24, 28.75], [-3.43, 7.06, 28.09], [0.43, 7.54, 27.08], [-7.69, 5.32, 49.38], [-6.46, 6.58, 48.54], [-5.75, 4.79, 47.96], [-7.56, 7.06, 46.95], [0.53, 5.88, 46.33], [-5.35, 6.2, 45.7], [-7.94, 5.46, 44.71], [-6.45, 6.64, 44.08], [-5.76, 4.84, 43.47], [-7.56, 7.08, 42.45], [0.54, 5.89, 41.84], [-5.35, 6.21, 41.23], [-7.94, 5.46, 40.21], [-6.45, 6.64, 39.6], [-5.76, 4.84, 38.99], [-7.56, 7.08, 37.97], [0.54, 5.89, 37.36], [-5.35, 6.21, 36.75], [-7.94, 5.46, 35.73], [-6.45, 6.64, 35.12], [-5.76, 4.84, 34.51], [-7.56, 7.08, 33.49], [0.55, 5.9, 32.89], [-5.34, 6.21, 32.25], [-7.93, 5.47, 31.29], [-6.45, 6.67, 30.64], [-5.91, 4.91, 29.85], [-7.41, 7.03, 28.83], [0.72, 5.85, 28.08], [-4.91, 5.79, 27.3], [-4.09, 0.84, 49.38], [-2.87, 2.1, 48.54], [-2.15, 0.31, 47.96], [-3.96, 2.58, 46.95], [-5.46, 1.4, 46.33], [-1.75, 1.72, 45.7], [-4.34, 0.98, 44.71], [-2.86, 2.16, 44.08], [-2.16, 0.36, 43.47], [-3.96, 2.6, 42.45], [-5.45, 1.41, 41.84], [-1.75, 1.73, 41.23], [-4.35, 0.98, 40.21], [-2.86, 2.16, 39.6], [-2.16, 0.36, 38.99], [-3.96, 2.6, 37.97], [-5.45, 1.41, 37.36], [-1.75, 1.73, 36.75], [-4.35, 0.98, 35.73], [-2.86, 2.16, 35.12], [-2.16, 0.36, 34.51], [-3.96, 2.6, 33.49], [-5.44, 1.4, 32.88], [-1.75, 1.73, 32.36], [-4.34, 0.93, 31.24], [-2.8, 2.09, 30.72], [-2.13, 0.34, 30.07], [-3.59, 2.36, 28.9], [-4.81, 1.07, 28.05], [-1.28, 1.69, 27.29], [-6.89, 8.3, 49.38], [-8.06, 0.61, 48.54], [-4.95, 7.77, 47.96], [-9.16, 1.09, 46.95], [1.33, 8.87, 46.33], [-6.95, 0.23, 45.7], [-7.14, 8.44, 44.71], [-8.05, 0.67, 44.08], [-4.96, 7.82, 43.47], [-9.16, 1.1, 42.45], [-1.06, -0.08, 41.84], [-6.95, 0.23, 41.23], [-7.14, 8.45, 40.21], [-8.05, 0.67, 39.6], [-4.96, 7.82, 38.99], [-9.16, 1.1, 37.97], [-1.06, -0.08, 37.36], [-6.95, 0.23, 36.75], [-7.14, 8.45, 35.73], [-8.05, 0.67, 35.12], [-4.96, 7.82, 34.51], [-9.16, 1.1, 33.49], [-1.05, -0.08, 32.9], [-6.94, 0.22, 32.31], [-7.13, 8.45, 31.28], [-8.02, 0.66, 30.71], [-5.07, 7.9, 29.89], [-8.93, 0.99, 28.92], [1.51, 8.83, 28.19], [-3.89, 8.88, 27.15], [-3.29, 3.82, 49.38], [-2.07, 5.09, 48.54], [-1.35, 3.29, 47.96], [-3.16, 5.57, 46.95], [-4.66, 4.39, 46.33], [-0.95, 4.71, 45.7], [-3.54, 3.96, 44.71], [-2.06, 5.15, 44.08], [-1.37, 3.34, 43.47], [-3.16, 5.58, 42.45], [-4.66, 4.4, 41.84], [-0.95, 4.71, 41.23], [-3.55, 3.97, 40.21], [-2.06, 5.15, 39.6], [-1.37, 3.34, 38.99], [-3.16, 5.58, 37.97], [-4.66, 4.4, 37.36], [-0.95, 4.71, 36.75], [-3.55, 3.97, 35.73], [-2.06, 5.15, 35.12], [-1.37, 3.34, 34.51], [-3.16, 5.58, 33.49], [-4.65, 4.4, 32.87], [-0.95, 4.71, 32.32], [-3.55, 3.93, 31.26], [-2.01, 5.1, 30.69], [-1.41, 3.34, 29.97], [-2.86, 5.31, 28.86], [-4.29, 4.09, 28.18], [-0.52, 4.43, 27.17], [-8.49, 2.33, 49.38], [-7.26, 3.59, 48.54], [-6.55, 1.8, 47.96], [-8.36, 4.08, 46.95], [-0.26, 2.9, 46.33], [-6.15, 3.21, 45.7], [-8.74, 2.47, 44.71], [-7.25, 3.66, 44.08], [-6.56, 1.85, 43.47], [-8.36, 4.09, 42.45], [-0.26, 2.91, 41.84], [-6.15, 3.22, 41.23], [-8.74, 2.47, 40.21], [-7.25, 3.66, 39.6], [-6.56, 1.85, 38.99], [-8.36, 4.09, 37.97], [-0.26, 2.91, 37.36], [-6.15, 3.22, 36.75], [-8.74, 2.47, 35.73], [-7.25, 3.66, 35.12], [-6.56, 1.85, 34.51], [-8.36, 4.09, 33.49], [-0.25, 2.91, 32.9], [-6.14, 3.21, 32.3], [-8.73, 2.48, 31.31], [-7.24, 3.67, 30.7], [-6.65, 1.92, 29.93], [-8.16, 4.08, 28.93], [0.25, 2.75, 28.06], [-5.75, 2.88, 27.33]], "largest_force_eV_per_A": 0.058}, "notes_on_the_results": {"warnings": ["The slab of PtO₂ carries a field, by which its levels are put 0.18 eV higher at the interface than in its middle. The values are less sure for that.", "Alone, the slab of PtO₂ has states deep in its gap, as a face that isn't fully reconstructed does. Its bare levels, the dipole and the work may therefore be far from a real surface's, and so may the line-up where the crystals hardly bond.", "The joined cell has next to no gap in r²SCAN, so the offsets depend on how the states there are filled.", "The joined cell has rearranged, moving an atom of Mg in SrMg₂Bi₂ by 3.7 Å, and another search could end elsewhere.", "The crystals have begun to react or mix, and the values include that. These atoms have lost at least half of their shortest bonds to their own crystal, and are bonded to the other: 3 Mg of SrMg₂Bi₂ (from Bi to O) and 1 Bi of SrMg₂Bi₂ (from Mg to O).", "The comparison with measurements had no search of the whole zone, and took every spin–orbit shift from r²SCAN, so it doesn't test how the edges of SrMg₂Bi₂ and PtO₂ are found here."]}, "run_times": ["structure search with the learned potential PET-MAD and D3 (240 atoms): 993 s on 16 vCPUs (AMD EPYC).", "r²SCAN+rVV10 potentials and edges of a bulk crystal in our DFT code, 2 runs (5 to 6 atoms): 5 s each on 16 vCPUs (AMD EPYC).", "HSE06 band edges of a bulk crystal in our DFT code, 2 runs (5 to 6 atoms): 6 to 10 s each on 16 vCPUs (AMD EPYC).", "r²SCAN+rVV10 relaxation of a slab in our DFT code, 3 runs (60 to 240 atoms): 165 to 1,039 s each on 16 vCPUs (Intel Xeon).", "r²SCAN+rVV10 single point of a slab in our DFT code, 3 runs (60 to 240 atoms): 79 to 775 s each on 16 vCPUs (Intel Xeon).", "HSE06 band edges of SrMg₂Bi₂, at listed points and over the zone, in our DFT code (5 atoms): 22 s on 16 vCPUs (Intel Xeon).", "HSE06 band edges of SrMg₂Bi₂ over the zone, without and with spin–orbit coupling, each started from r²SCAN, in our DFT code (5 atoms): 219 s on 16 vCPUs (Intel Xeon).", "HSE06 band edges of PtO₂, at listed points and over the zone, in our DFT code (6 atoms): 10 s on 16 vCPUs (Intel Xeon).", "HSE06 band edges of PtO₂ over the zone, without and with spin–orbit coupling, each started from r²SCAN, in our DFT code (6 atoms): 64 s on 16 vCPUs (Intel Xeon)."]}